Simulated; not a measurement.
{"series": "Thermal ALD on Ru(10-11) from Ru(C6H6)(chd)", "what_changes": "the co-reactant", "about": "These values are gathered from the members' own records, and the series may have further members that aren't given here. A pair of members is compared in the methods that have both. The methods disagree on it if two put it in opposite orders, each by more than any stated margin, and it's otherwise too close to tell if one is within that margin. Signs are counted likewise. A percentage is null where the mean size is within the margin. Agreement between methods doesn't show that they're right.", "quantities": [{"quantity": "the lowest temperature at which the film grows, limited or not, in K", "methods_and_checks": ["Our own mean-field simulations of thermal ALD on one face of the film, every 25 °C from 50 to 650 °C, with rate constants from plane-wave DFT: rev-vdW-DF2's structures and vibrations, and each functional's single points. Doses are 10 Pa of the precursor for 2 s and 100 Pa of each co-reactant for 10 s. optB88-vdW is close kin to rev-vdW-DF2, and RPBE has no dispersion, which can give a molecule a false barrier to landing. The model has only the film's own surface and buries free carbon only where a quantity says so, so it can miss the decomposition that ends a real window. It assumes that by-products never return, so that an uphill cycle can run, that a dose of Si or B limits itself, and that just one layer of a compound film can react in a cycle, and mixes freely. It also assumes that H and a co-reactant's own species don't crowd the precursor's, though in DFT's layers they do. Many windows rest on that, so a note gives rev-vdW-DF2's value with shared crowding where it differs. Each cycle has its own list of steps, whose choice can change a carbon-bearing precursor's growth hundreds of times, and decide whether there is any. A full layer can jam, since a step's products need their whole size in it, which can give a false lack of growth. Growth can be very sensitive to those sizes: making one residue 7% smaller cut one cycle's a hundredfold, and giving fragments that differ only in H their own sizes, in place of one, moved some onsets by over 200 K, in several functionals alike. Growth counts as the film's where it's near its composition, the precursor doesn't go on depositing with its residues, and no one foreign solid stays favoured, with over one atom a nm² of its foreign elements on the face, through all the doses (in unlimited growth, the precursor's) of the last cycle, or of most of the last ones where they swing. One usually is after some dose, so a real film may be impure. Growth doesn't count as self-limited where a longer dose of the precursor, or of a co-reactant with Al or Zn, was found to raise the deposit steeply, to several layers. All four functionals put every checked deposition from a halide, a carbonyl or RuO4 too far uphill, by about half of its enthalpy's mean size, so a lack of growth, or etching, may be false even where they agree. This model missed our pass mark against published processes (70% of each outcome right, and temperatures within 50 K, better than guessing their median and 75% in order). So did an earlier version, whose cases guided its changes. It ran at its own doses, on flat faces, and is fitted to no case, but wasn't built blind to any. Growth counted, self-limited or not, at any temperature that the paper tried, unless one foreign solid stayed favoured. The figures are rev-vdW-DF2's. Its new cases are too few for a pass. Of 6 processes that grew the metal, it grew it in 3, but all of those are just old cases with one more dose. In 6 that grew an oxide or a nitride, it grew no metal, but nothing else either. For 7 precursors, its temperatures of decomposition were a mean 219 K from the published ones (42% of the absolute temperature; +162 K with its sign), or 120 K (23%; +40 K) if their carbon can become graphite, against 85 K for guessing their median. Many of the published ones are only upper bounds, and one is disputed. On the old cases, which are no test of the changes, it grew the metal in 19 of the 24 that did (RPBE in 4, and rev-vdW-DF2 in 2 if every adsorbate crowds every other), and wrongly in 3 of the 11 that didn't. It was off by 78 K (16%; +58 K) in 18 lowest reported temperatures of growth, against 47 K for guessing, and by 267 K (50%; +255 K) in 8 of decomposition, or 126 K (24%; +37 K) with graphite, against 86 K. Temperatures outside 50 to 650 °C count as those ends, and without graphite 9 of the 15 precursors didn't decompose below 650 °C. Most of the processes that grew the metal burn the ligands of Ru, Rh or Ir, and none confirms the model's growth from a chloride, or of a silicide or an aluminide. The model also missed our pass mark on published processes for Co, Cu, Ni, Pt, W and four nitrides, with no silicide or aluminide among them. They were listed beforehand, but the model was then changed after runs on closely related cycles, and a few weren't calculated. In rev-vdW-DF2 it grew the metal in 13 of 15 that did (7 if every adsorbate crowds every other, and 4 in RPBE), though two of those were only a Cu precursor's own decomposition. The count stayed at 13 until more of nitrogen's steps were added, which made it 14, but that came after these results had been seen, so the gain is no test. It grew the metal in just 2 of 12 more that had been set aside as poorer tests. It grew a conducting nitride in 2 of 10 that did, and only from 450 °C. Of 28 that gave an oxide, another nitride or nothing, it wrongly grew the conductor in 11 (4 with that crowding), and nothing in 14. With O₂ or O₃ as the only co-reactant, all 12 processes of Co, Cu, Ni and W really gave oxides, but it gave the metal in 7. It was off by a mean 122 K (23% of the absolute temperature; +89 K with its sign) in 11 lowest reported temperatures of growth, most of all on the nitrides, against 79 K for guessing their median. In 11 temperatures of decomposition, many only bounds and none on Cu or Ni, it was off by 264 K (51%; +264 K), or 135 K (26%; +84 K) with graphite, against 66 K. Those figures count as 650 °C the 2 that didn't grow below that, and the 7 that didn't decompose (1 with graphite)."], "members": [{"member": "CH3OH", "note": "None up to 923 K in rev-vdW-DF2, r²SCAN+rVV10, optB88-vdW and RPBE. The cycles already deposit from 348 K in r²SCAN+rVV10 (solid C), and only the favouring of that solid keeps this from counting. How much of it would form wasn't calculated. The precursor's carbon has no sink in the model's main runs, so any that stays shuts the face, and limits the growth by assumption. A lack of deposition by the precursor alone, or a window's upper end, is therefore no sign that it's stable. In the other limit, if its carbon can also become graphite with no barrier, which may be too easy, the precursor alone first goes on depositing at 325 °C in rev-vdW-DF2. Only bare C atoms and chains become graphite, so any other fragments can jam the face, and delay that by over 100 K."}, {"member": "H2", "note": "None up to 923 K in rev-vdW-DF2, optB88-vdW and RPBE. Perhaps lower in r²SCAN+rVV10. With shared crowding, 323 K. The cycles already deposit from 323 K in rev-vdW-DF2 (solid C) and 898 K in optB88-vdW (solid C), and only the favouring of that solid keeps this from counting. How much of it would form wasn't calculated. The precursor's carbon has no sink in the model's main runs, so any that stays shuts the face, and limits the growth by assumption. A lack of deposition by the precursor alone, or a window's upper end, is therefore no sign that it's stable. In the other limit, if its carbon can also become graphite with no barrier, which may be too easy, the precursor alone first goes on depositing at 325 °C in rev-vdW-DF2. Only bare C atoms and chains become graphite, so any other fragments can jam the face, and delay that by over 100 K. Growth counts as self-limited at 650 °C in rev-vdW-DF2; 575 to 650 °C in r²SCAN+rVV10, though it's unlimited at a lower temperature. Only thresholds tell the two apart, so it may still rise in step with the dose. ", "r²SCAN+rVV10": 323.0}, {"member": "H2O", "note": "None up to 923 K in RPBE. With shared crowding, none. The cycles already deposit from 323 K in r²SCAN+rVV10 (solid C), and only the favouring of that solid keeps this from counting. How much of it would form wasn't calculated. At 350 °C rev-vdW-DF2 favours solid C after Ru(C6H6)(chd), by 0.49 eV an atom; and RuO2 after H2O, by 0.13 eV an atom. The model keeps such atoms on top, for another dose to remove, so a real film may be less pure, or that solid. The precursor's carbon has no sink in the model's main runs, so any that stays shuts the face, and limits the growth by assumption. A lack of deposition by the precursor alone, or a window's upper end, is therefore no sign that it's stable. In the other limit, if its carbon can also become graphite with no barrier, which may be too easy, the precursor alone first goes on depositing at 325 °C in rev-vdW-DF2. Only bare C atoms and chains become graphite, so any other fragments can jam the face, and delay that by over 100 K. Growth counts as self-limited at 325 to 650 °C in r²SCAN+rVV10, though it's unlimited at a lower temperature. Only thresholds tell the two apart, so it may still rise in step with the dose. ", "rev-vdW-DF2": 548.0, "r²SCAN+rVV10": 598.0, "optB88-vdW": 523.0}, {"member": "HCOOH", "note": "None up to 923 K in RPBE. With shared crowding, 673 K. The cycles already deposit from 573 K in rev-vdW-DF2 (solid C), 423 K in r²SCAN+rVV10 (solid C) and 548 K in optB88-vdW (solid C), and only the favouring of that solid keeps this from counting. How much of it would form wasn't calculated. At 375 °C rev-vdW-DF2 favours solid C after Ru(C6H6)(chd), by 0.52 eV an atom. The model keeps such atoms on top, for another dose to remove, so a real film may be less pure, or that solid. The precursor's carbon has no sink in the model's main runs, so any that stays shuts the face, and limits the growth by assumption. A lack of deposition by the precursor alone, or a window's upper end, is therefore no sign that it's stable. In the other limit, if its carbon can also become graphite with no barrier, which may be too easy, the precursor alone first goes on depositing at 325 °C in rev-vdW-DF2. Only bare C atoms and chains become graphite, so any other fragments can jam the face, and delay that by over 100 K. ", "rev-vdW-DF2": 598.0, "r²SCAN+rVV10": 673.0, "optB88-vdW": 623.0}, {"member": "N2H4", "note": "None up to 923 K in RPBE. With shared crowding, 723 K. The cycles already deposit from 323 K in rev-vdW-DF2 (solid C), 323 K in r²SCAN+rVV10 (solid C) and 573 K in optB88-vdW (solid C), and only the favouring of that solid keeps this from counting. How much of it would form wasn't calculated. At 375 °C rev-vdW-DF2 favours solid C after Ru(C6H6)(chd), by 0.54 eV an atom. The model keeps such atoms on top, for another dose to remove, so a real film may be less pure, or that solid. At 50 °C in rev-vdW-DF2 the deposit rises in step with the precursor's dose, though the precursor alone deposits almost nothing. That run has only the shared steps, and may crowd the precursor's own O, N or Si differently, so either result may be false. The precursor's carbon has no sink in the model's main runs, so any that stays shuts the face, and limits the growth by assumption. A lack of deposition by the precursor alone, or a window's upper end, is therefore no sign that it's stable. In the other limit, if its carbon can also become graphite with no barrier, which may be too easy, the precursor alone first goes on depositing at 325 °C in rev-vdW-DF2. Only bare C atoms and chains become graphite, so any other fragments can jam the face, and delay that by over 100 K. Growth counts as self-limited at 400 to 650 °C in r²SCAN+rVV10, though it's unlimited at a lower temperature. Only thresholds tell the two apart, so it may still rise in step with the dose. At 375 °C in r²SCAN+rVV10 the cycles don't settle, but swing, and their mean is given. Such swings need the model's uniform layer, and may not be real.", "rev-vdW-DF2": 623.0, "r²SCAN+rVV10": 673.0, "optB88-vdW": 623.0}, {"member": "NH3", "note": "None up to 923 K in RPBE. With shared crowding, 698 K. The cycles already deposit from 598 K in rev-vdW-DF2 (solid C), 323 K in r²SCAN+rVV10 (solid C) and 598 K in optB88-vdW (solid C), and only the favouring of that solid keeps this from counting. How much of it would form wasn't calculated. At 400 °C rev-vdW-DF2 favours solid C after Ru(C6H6)(chd), by 0.55 eV an atom. The model keeps such atoms on top, for another dose to remove, so a real film may be less pure, or that solid. The precursor's carbon has no sink in the model's main runs, so any that stays shuts the face, and limits the growth by assumption. A lack of deposition by the precursor alone, or a window's upper end, is therefore no sign that it's stable. In the other limit, if its carbon can also become graphite with no barrier, which may be too easy, the precursor alone first goes on depositing at 325 °C in rev-vdW-DF2. Only bare C atoms and chains become graphite, so any other fragments can jam the face, and delay that by over 100 K. Growth counts as self-limited at 400 to 650 °C in r²SCAN+rVV10, though it's unlimited at a lower temperature. Only thresholds tell the two apart, so it may still rise in step with the dose. At 375 °C in r²SCAN+rVV10 the cycles don't settle, but swing, and their mean is given. Such swings need the model's uniform layer, and may not be real.", "rev-vdW-DF2": 673.0, "r²SCAN+rVV10": 698.0, "optB88-vdW": 673.0}, {"member": "O2", "note": "None up to 923 K in RPBE. With shared crowding, none. The cycles already deposit from 548 K in rev-vdW-DF2 (solid RuO2) and 548 K in optB88-vdW (solid RuO2), and only the favouring of that solid keeps this from counting. How much of it would form wasn't calculated. At 350 °C rev-vdW-DF2 favours solid C after Ru(C6H6)(chd), by 0.48 eV an atom; and RuO2 after O2, by 0.64 eV an atom. The model keeps such atoms on top, for another dose to remove, so a real film may be less pure, or that solid. The precursor's carbon has no sink in the model's main runs, so any that stays shuts the face, and limits the growth by assumption. A lack of deposition by the precursor alone, or a window's upper end, is therefore no sign that it's stable. In the other limit, if its carbon can also become graphite with no barrier, which may be too easy, the precursor alone first goes on depositing at 325 °C in rev-vdW-DF2. Only bare C atoms and chains become graphite, so any other fragments can jam the face, and delay that by over 100 K. RuO3 leaves as fast as its vapour pressure in the model allows at 625 to 650 °C in r²SCAN+rVV10. That rate is an upper bound, and the pressure can be several powers of ten off, so any etching, onset or end of growth there is unsure. Up to 400 °C the film is etched as RuO4 in only some functionals (325 to 400 °C in RPBE), so that may be their error. Near or below the simulated amounts of O*, DFT's layers rebuild the face or react, so their saturation is unsure, and a real face may go on reacting.", "rev-vdW-DF2": 573.0, "r²SCAN+rVV10": 598.0, "optB88-vdW": 598.0}, {"member": "O2 and then H2", "note": "None up to 923 K in RPBE. With shared crowding, 748 K. The cycles already deposit from 373 K in r²SCAN+rVV10 (solid C), and only the favouring of that solid keeps this from counting. How much of it would form wasn't calculated. At 300 °C rev-vdW-DF2 favours solid C after Ru(C6H6)(chd), by 0.55 eV an atom; and RuO2 after O2, by 0.68 eV an atom. The model keeps such atoms on top, for another dose to remove, so a real film may be less pure, or that solid. The precursor's carbon has no sink in the model's main runs, so any that stays shuts the face, and limits the growth by assumption. A lack of deposition by the precursor alone, or a window's upper end, is therefore no sign that it's stable. In the other limit, if its carbon can also become graphite with no barrier, which may be too easy, the precursor alone first goes on depositing at 325 °C in rev-vdW-DF2. Only bare C atoms and chains become graphite, so any other fragments can jam the face, and delay that by over 100 K. RuO3 leaves as fast as its vapour pressure in the model allows at 625 to 650 °C in r²SCAN+rVV10. That rate is an upper bound, and the pressure can be several powers of ten off, so any etching, onset or end of growth there is unsure. Growth counts as self-limited at 125 to 200 and 325 to 650 °C in r²SCAN+rVV10, though it's unlimited at a lower temperature. Only thresholds tell the two apart, so it may still rise in step with the dose. Up to 400 °C the film is etched as RuO4 in only some functionals (325 to 400 °C in RPBE), so that may be their error. Near or below the simulated amounts of O*, DFT's layers rebuild the face or react, so their saturation is unsure, and a real face may go on reacting.", "rev-vdW-DF2": 373.0, "r²SCAN+rVV10": 398.0, "optB88-vdW": 373.0}, {"member": "O3", "note": "None up to 923 K in RPBE. With shared crowding, none. The cycles already deposit from 548 K in rev-vdW-DF2 (solid RuO2) and 548 K in optB88-vdW (solid RuO2), and only the favouring of that solid keeps this from counting. How much of it would form wasn't calculated. At 350 °C rev-vdW-DF2 favours solid C after Ru(C6H6)(chd), by 0.48 eV an atom; and RuO2 after O3, by 0.66 eV an atom. The model keeps such atoms on top, for another dose to remove, so a real film may be less pure, or that solid. The precursor's carbon has no sink in the model's main runs, so any that stays shuts the face, and limits the growth by assumption. A lack of deposition by the precursor alone, or a window's upper end, is therefore no sign that it's stable. In the other limit, if its carbon can also become graphite with no barrier, which may be too easy, the precursor alone first goes on depositing at 325 °C in rev-vdW-DF2. Only bare C atoms and chains become graphite, so any other fragments can jam the face, and delay that by over 100 K. RuO3 leaves as fast as its vapour pressure in the model allows at 650 °C in r²SCAN+rVV10. That rate is an upper bound, and the pressure can be several powers of ten off, so any etching, onset or end of growth there is unsure. Up to 400 °C the film is etched as RuO4 in only some functionals (325 to 400 °C in RPBE), so that may be their error. Near or below the simulated amounts of O*, DFT's layers rebuild the face or react, so their saturation is unsure, and a real face may go on reacting.", "rev-vdW-DF2": 573.0, "r²SCAN+rVV10": 598.0, "optB88-vdW": 598.0}, {"member": "O3 and then H2", "note": "None up to 923 K in RPBE. With shared crowding, 748 K. The cycles already deposit from 373 K in r²SCAN+rVV10 (solid C), and only the favouring of that solid keeps this from counting. How much of it would form wasn't calculated. At 300 °C rev-vdW-DF2 favours solid C after Ru(C6H6)(chd), by 0.55 eV an atom; and RuO2 after O3, by 0.71 eV an atom. The model keeps such atoms on top, for another dose to remove, so a real film may be less pure, or that solid. The precursor's carbon has no sink in the model's main runs, so any that stays shuts the face, and limits the growth by assumption. A lack of deposition by the precursor alone, or a window's upper end, is therefore no sign that it's stable. In the other limit, if its carbon can also become graphite with no barrier, which may be too easy, the precursor alone first goes on depositing at 325 °C in rev-vdW-DF2. Only bare C atoms and chains become graphite, so any other fragments can jam the face, and delay that by over 100 K. RuO3 leaves as fast as its vapour pressure in the model allows at 650 °C in r²SCAN+rVV10. That rate is an upper bound, and the pressure can be several powers of ten off, so any etching, onset or end of growth there is unsure. Growth counts as self-limited at 125 to 200 and 325 to 650 °C in r²SCAN+rVV10, though it's unlimited at a lower temperature. Only thresholds tell the two apart, so it may still rise in step with the dose. Up to 400 °C the film is etched as RuO4 in only some functionals (325 to 400 °C in RPBE), so that may be their error. Near or below the simulated amounts of O*, DFT's layers rebuild the face or react, so their saturation is unsure, and a real face may go on reacting.", "rev-vdW-DF2": 373.0, "r²SCAN+rVV10": 398.0, "optB88-vdW": 373.0}], "agreement": {"margin": 25.0, "all methods": {"on_each_member's_sign": {"agree": 8, "disagree": 0}, "on_each_pair's_order": {"agree": 17, "disagree": 0, "too_close_to_tell": 11}}, "rev-vdW-DF2 against r²SCAN+rVV10": {"on_each_member's_sign": {"agree": 8, "disagree": 0}, "on_each_pair's_order": {"agree": 19, "disagree": 0, "too_close_to_tell": 9}, "mean_difference": -37.5, "mean_absolute_difference_as_percent_of_the_mean_size": 6.5, "mean_absolute_difference_in_changes_between_members_as_percent_of_their_mean_size": 14.9}, "optB88-vdW against r²SCAN+rVV10": {"on_each_member's_sign": {"agree": 8, "disagree": 0}, "on_each_pair's_order": {"agree": 17, "disagree": 0, "too_close_to_tell": 11}, "mean_difference": -31.2, "mean_absolute_difference_as_percent_of_the_mean_size": 5.4, "mean_absolute_difference_in_changes_between_members_as_percent_of_their_mean_size": 23.0}}}, {"quantity": "the width of the film's window of self-limited growth up to 400 °C, in K (25 for each temperature in it)", "methods_and_checks": ["Our own mean-field simulations of thermal ALD on one face of the film, every 25 °C from 50 to 650 °C, with rate constants from plane-wave DFT: rev-vdW-DF2's structures and vibrations, and each functional's single points. Doses are 10 Pa of the precursor for 2 s and 100 Pa of each co-reactant for 10 s. optB88-vdW is close kin to rev-vdW-DF2, and RPBE has no dispersion, which can give a molecule a false barrier to landing. The model has only the film's own surface and buries free carbon only where a quantity says so, so it can miss the decomposition that ends a real window. It assumes that by-products never return, so that an uphill cycle can run, that a dose of Si or B limits itself, and that just one layer of a compound film can react in a cycle, and mixes freely. It also assumes that H and a co-reactant's own species don't crowd the precursor's, though in DFT's layers they do. Many windows rest on that, so a note gives rev-vdW-DF2's value with shared crowding where it differs. Each cycle has its own list of steps, whose choice can change a carbon-bearing precursor's growth hundreds of times, and decide whether there is any. A full layer can jam, since a step's products need their whole size in it, which can give a false lack of growth. Growth can be very sensitive to those sizes: making one residue 7% smaller cut one cycle's a hundredfold, and giving fragments that differ only in H their own sizes, in place of one, moved some onsets by over 200 K, in several functionals alike. Growth counts as the film's where it's near its composition, the precursor doesn't go on depositing with its residues, and no one foreign solid stays favoured, with over one atom a nm² of its foreign elements on the face, through all the doses (in unlimited growth, the precursor's) of the last cycle, or of most of the last ones where they swing. One usually is after some dose, so a real film may be impure. Growth doesn't count as self-limited where a longer dose of the precursor, or of a co-reactant with Al or Zn, was found to raise the deposit steeply, to several layers. All four functionals put every checked deposition from a halide, a carbonyl or RuO4 too far uphill, by about half of its enthalpy's mean size, so a lack of growth, or etching, may be false even where they agree. This model missed our pass mark against published processes (70% of each outcome right, and temperatures within 50 K, better than guessing their median and 75% in order). So did an earlier version, whose cases guided its changes. It ran at its own doses, on flat faces, and is fitted to no case, but wasn't built blind to any. Growth counted, self-limited or not, at any temperature that the paper tried, unless one foreign solid stayed favoured. The figures are rev-vdW-DF2's. Its new cases are too few for a pass. Of 6 processes that grew the metal, it grew it in 3, but all of those are just old cases with one more dose. In 6 that grew an oxide or a nitride, it grew no metal, but nothing else either. For 7 precursors, its temperatures of decomposition were a mean 219 K from the published ones (42% of the absolute temperature; +162 K with its sign), or 120 K (23%; +40 K) if their carbon can become graphite, against 85 K for guessing their median. Many of the published ones are only upper bounds, and one is disputed. On the old cases, which are no test of the changes, it grew the metal in 19 of the 24 that did (RPBE in 4, and rev-vdW-DF2 in 2 if every adsorbate crowds every other), and wrongly in 3 of the 11 that didn't. It was off by 78 K (16%; +58 K) in 18 lowest reported temperatures of growth, against 47 K for guessing, and by 267 K (50%; +255 K) in 8 of decomposition, or 126 K (24%; +37 K) with graphite, against 86 K. Temperatures outside 50 to 650 °C count as those ends, and without graphite 9 of the 15 precursors didn't decompose below 650 °C. Most of the processes that grew the metal burn the ligands of Ru, Rh or Ir, and none confirms the model's growth from a chloride, or of a silicide or an aluminide. The model also missed our pass mark on published processes for Co, Cu, Ni, Pt, W and four nitrides, with no silicide or aluminide among them. They were listed beforehand, but the model was then changed after runs on closely related cycles, and a few weren't calculated. In rev-vdW-DF2 it grew the metal in 13 of 15 that did (7 if every adsorbate crowds every other, and 4 in RPBE), though two of those were only a Cu precursor's own decomposition. The count stayed at 13 until more of nitrogen's steps were added, which made it 14, but that came after these results had been seen, so the gain is no test. It grew the metal in just 2 of 12 more that had been set aside as poorer tests. It grew a conducting nitride in 2 of 10 that did, and only from 450 °C. Of 28 that gave an oxide, another nitride or nothing, it wrongly grew the conductor in 11 (4 with that crowding), and nothing in 14. With O₂ or O₃ as the only co-reactant, all 12 processes of Co, Cu, Ni and W really gave oxides, but it gave the metal in 7. It was off by a mean 122 K (23% of the absolute temperature; +89 K with its sign) in 11 lowest reported temperatures of growth, most of all on the nitrides, against 79 K for guessing their median. In 11 temperatures of decomposition, many only bounds and none on Cu or Ni, it was off by 264 K (51%; +264 K), or 135 K (26%; +84 K) with graphite, against 66 K. Those figures count as 650 °C the 2 that didn't grow below that, and the 7 that didn't decompose (1 with graphite)."], "members": [{"member": "CH3OH", "note": "The precursor's carbon has no sink in the model's main runs, so any that stays shuts the face, and limits the growth by assumption. A lack of deposition by the precursor alone, or a window's upper end, is therefore no sign that it's stable. In the other limit, if its carbon can also become graphite with no barrier, which may be too easy, the precursor alone first goes on depositing at 325 °C in rev-vdW-DF2. Only bare C atoms and chains become graphite, so any other fragments can jam the face, and delay that by over 100 K.", "rev-vdW-DF2": 0.0, "r²SCAN+rVV10": 0.0, "optB88-vdW": 0.0, "RPBE": 0.0}, {"member": "H2", "note": "With shared crowding, 50 K. The precursor's carbon has no sink in the model's main runs, so any that stays shuts the face, and limits the growth by assumption. A lack of deposition by the precursor alone, or a window's upper end, is therefore no sign that it's stable. In the other limit, if its carbon can also become graphite with no barrier, which may be too easy, the precursor alone first goes on depositing at 325 °C in rev-vdW-DF2. Only bare C atoms and chains become graphite, so any other fragments can jam the face, and delay that by over 100 K. Growth counts as self-limited at 650 °C in rev-vdW-DF2; 575 to 650 °C in r²SCAN+rVV10, though it's unlimited at a lower temperature. Only thresholds tell the two apart, so it may still rise in step with the dose. ", "rev-vdW-DF2": 0.0, "r²SCAN+rVV10": 25.0, "optB88-vdW": 0.0, "RPBE": 0.0}, {"member": "H2O", "note": "With shared crowding, 0 K. The precursor's own deposition leaves 50 K of rev-vdW-DF2's window if its carbon can also become graphite with no barrier. At 350 °C rev-vdW-DF2 favours solid C after Ru(C6H6)(chd), by 0.49 eV an atom; and RuO2 after H2O, by 0.13 eV an atom. The model keeps such atoms on top, for another dose to remove, so a real film may be less pure, or that solid. The precursor's carbon has no sink in the model's main runs, so any that stays shuts the face, and limits the growth by assumption. A lack of deposition by the precursor alone, or a window's upper end, is therefore no sign that it's stable. In the other limit, if its carbon can also become graphite with no barrier, which may be too easy, the precursor alone first goes on depositing at 325 °C in rev-vdW-DF2. Only bare C atoms and chains become graphite, so any other fragments can jam the face, and delay that by over 100 K. Growth counts as self-limited at 325 to 650 °C in r²SCAN+rVV10, though it's unlimited at a lower temperature. Only thresholds tell the two apart, so it may still rise in step with the dose. ", "rev-vdW-DF2": 150.0, "r²SCAN+rVV10": 100.0, "optB88-vdW": 175.0, "RPBE": 0.0}, {"member": "HCOOH", "note": "With shared crowding, 25 K. The precursor's own deposition leaves 0 K of rev-vdW-DF2's window if its carbon can also become graphite with no barrier. At 375 °C rev-vdW-DF2 favours solid C after Ru(C6H6)(chd), by 0.52 eV an atom. The model keeps such atoms on top, for another dose to remove, so a real film may be less pure, or that solid. The precursor's carbon has no sink in the model's main runs, so any that stays shuts the face, and limits the growth by assumption. A lack of deposition by the precursor alone, or a window's upper end, is therefore no sign that it's stable. In the other limit, if its carbon can also become graphite with no barrier, which may be too easy, the precursor alone first goes on depositing at 325 °C in rev-vdW-DF2. Only bare C atoms and chains become graphite, so any other fragments can jam the face, and delay that by over 100 K. ", "rev-vdW-DF2": 100.0, "r²SCAN+rVV10": 25.0, "optB88-vdW": 75.0, "RPBE": 0.0}, {"member": "N2H4", "note": "With shared crowding, 0 K. The precursor's own deposition leaves 0 K of rev-vdW-DF2's window if its carbon can also become graphite with no barrier. At 375 °C rev-vdW-DF2 favours solid C after Ru(C6H6)(chd), by 0.54 eV an atom. The model keeps such atoms on top, for another dose to remove, so a real film may be less pure, or that solid. At 50 °C in rev-vdW-DF2 the deposit rises in step with the precursor's dose, though the precursor alone deposits almost nothing. That run has only the shared steps, and may crowd the precursor's own O, N or Si differently, so either result may be false. The precursor's carbon has no sink in the model's main runs, so any that stays shuts the face, and limits the growth by assumption. A lack of deposition by the precursor alone, or a window's upper end, is therefore no sign that it's stable. In the other limit, if its carbon can also become graphite with no barrier, which may be too easy, the precursor alone first goes on depositing at 325 °C in rev-vdW-DF2. Only bare C atoms and chains become graphite, so any other fragments can jam the face, and delay that by over 100 K. Growth counts as self-limited at 400 to 650 °C in r²SCAN+rVV10, though it's unlimited at a lower temperature. Only thresholds tell the two apart, so it may still rise in step with the dose. At 375 °C in r²SCAN+rVV10 the cycles don't settle, but swing, and their mean is given. Such swings need the model's uniform layer, and may not be real.", "rev-vdW-DF2": 75.0, "r²SCAN+rVV10": 25.0, "optB88-vdW": 75.0, "RPBE": 0.0}, {"member": "NH3", "note": "With shared crowding, 0 K. The precursor's own deposition leaves 0 K of rev-vdW-DF2's window if its carbon can also become graphite with no barrier. At 400 °C rev-vdW-DF2 favours solid C after Ru(C6H6)(chd), by 0.55 eV an atom. The model keeps such atoms on top, for another dose to remove, so a real film may be less pure, or that solid. The precursor's carbon has no sink in the model's main runs, so any that stays shuts the face, and limits the growth by assumption. A lack of deposition by the precursor alone, or a window's upper end, is therefore no sign that it's stable. In the other limit, if its carbon can also become graphite with no barrier, which may be too easy, the precursor alone first goes on depositing at 325 °C in rev-vdW-DF2. Only bare C atoms and chains become graphite, so any other fragments can jam the face, and delay that by over 100 K. Growth counts as self-limited at 400 to 650 °C in r²SCAN+rVV10, though it's unlimited at a lower temperature. Only thresholds tell the two apart, so it may still rise in step with the dose. At 375 °C in r²SCAN+rVV10 the cycles don't settle, but swing, and their mean is given. Such swings need the model's uniform layer, and may not be real.", "rev-vdW-DF2": 25.0, "r²SCAN+rVV10": 0.0, "optB88-vdW": 25.0, "RPBE": 0.0}, {"member": "O2", "note": "With shared crowding, 0 K. The precursor's own deposition leaves 25 K of rev-vdW-DF2's window if its carbon can also become graphite with no barrier. At 350 °C rev-vdW-DF2 favours solid C after Ru(C6H6)(chd), by 0.48 eV an atom; and RuO2 after O2, by 0.64 eV an atom. The model keeps such atoms on top, for another dose to remove, so a real film may be less pure, or that solid. The precursor's carbon has no sink in the model's main runs, so any that stays shuts the face, and limits the growth by assumption. A lack of deposition by the precursor alone, or a window's upper end, is therefore no sign that it's stable. In the other limit, if its carbon can also become graphite with no barrier, which may be too easy, the precursor alone first goes on depositing at 325 °C in rev-vdW-DF2. Only bare C atoms and chains become graphite, so any other fragments can jam the face, and delay that by over 100 K. RuO3 leaves as fast as its vapour pressure in the model allows at 625 to 650 °C in r²SCAN+rVV10. That rate is an upper bound, and the pressure can be several powers of ten off, so any etching, onset or end of growth there is unsure. Up to 400 °C the film is etched as RuO4 in only some functionals (325 to 400 °C in RPBE), so that may be their error. Near or below the simulated amounts of O*, DFT's layers rebuild the face or react, so their saturation is unsure, and a real face may go on reacting.", "rev-vdW-DF2": 125.0, "r²SCAN+rVV10": 100.0, "optB88-vdW": 100.0, "RPBE": 0.0}, {"member": "O2 and then H2", "note": "With shared crowding, 0 K. The precursor's own deposition leaves 125 K of rev-vdW-DF2's window if its carbon can also become graphite with no barrier. At 300 °C rev-vdW-DF2 favours solid C after Ru(C6H6)(chd), by 0.55 eV an atom; and RuO2 after O2, by 0.68 eV an atom. The model keeps such atoms on top, for another dose to remove, so a real film may be less pure, or that solid. The precursor's carbon has no sink in the model's main runs, so any that stays shuts the face, and limits the growth by assumption. A lack of deposition by the precursor alone, or a window's upper end, is therefore no sign that it's stable. In the other limit, if its carbon can also become graphite with no barrier, which may be too easy, the precursor alone first goes on depositing at 325 °C in rev-vdW-DF2. Only bare C atoms and chains become graphite, so any other fragments can jam the face, and delay that by over 100 K. RuO3 leaves as fast as its vapour pressure in the model allows at 625 to 650 °C in r²SCAN+rVV10. That rate is an upper bound, and the pressure can be several powers of ten off, so any etching, onset or end of growth there is unsure. Growth counts as self-limited at 125 to 200 and 325 to 650 °C in r²SCAN+rVV10, though it's unlimited at a lower temperature. Only thresholds tell the two apart, so it may still rise in step with the dose. Up to 400 °C the film is etched as RuO4 in only some functionals (325 to 400 °C in RPBE), so that may be their error. Near or below the simulated amounts of O*, DFT's layers rebuild the face or react, so their saturation is unsure, and a real face may go on reacting.", "rev-vdW-DF2": 225.0, "r²SCAN+rVV10": 200.0, "optB88-vdW": 275.0, "RPBE": 0.0}, {"member": "O3", "note": "With shared crowding, 0 K. The precursor's own deposition leaves 25 K of rev-vdW-DF2's window if its carbon can also become graphite with no barrier. At 350 °C rev-vdW-DF2 favours solid C after Ru(C6H6)(chd), by 0.48 eV an atom; and RuO2 after O3, by 0.66 eV an atom. The model keeps such atoms on top, for another dose to remove, so a real film may be less pure, or that solid. The precursor's carbon has no sink in the model's main runs, so any that stays shuts the face, and limits the growth by assumption. A lack of deposition by the precursor alone, or a window's upper end, is therefore no sign that it's stable. In the other limit, if its carbon can also become graphite with no barrier, which may be too easy, the precursor alone first goes on depositing at 325 °C in rev-vdW-DF2. Only bare C atoms and chains become graphite, so any other fragments can jam the face, and delay that by over 100 K. RuO3 leaves as fast as its vapour pressure in the model allows at 650 °C in r²SCAN+rVV10. That rate is an upper bound, and the pressure can be several powers of ten off, so any etching, onset or end of growth there is unsure. Up to 400 °C the film is etched as RuO4 in only some functionals (325 to 400 °C in RPBE), so that may be their error. Near or below the simulated amounts of O*, DFT's layers rebuild the face or react, so their saturation is unsure, and a real face may go on reacting.", "rev-vdW-DF2": 125.0, "r²SCAN+rVV10": 100.0, "optB88-vdW": 100.0, "RPBE": 0.0}, {"member": "O3 and then H2", "note": "With shared crowding, 0 K. The precursor's own deposition leaves 125 K of rev-vdW-DF2's window if its carbon can also become graphite with no barrier. At 300 °C rev-vdW-DF2 favours solid C after Ru(C6H6)(chd), by 0.55 eV an atom; and RuO2 after O3, by 0.71 eV an atom. The model keeps such atoms on top, for another dose to remove, so a real film may be less pure, or that solid. The precursor's carbon has no sink in the model's main runs, so any that stays shuts the face, and limits the growth by assumption. A lack of deposition by the precursor alone, or a window's upper end, is therefore no sign that it's stable. In the other limit, if its carbon can also become graphite with no barrier, which may be too easy, the precursor alone first goes on depositing at 325 °C in rev-vdW-DF2. Only bare C atoms and chains become graphite, so any other fragments can jam the face, and delay that by over 100 K. RuO3 leaves as fast as its vapour pressure in the model allows at 650 °C in r²SCAN+rVV10. That rate is an upper bound, and the pressure can be several powers of ten off, so any etching, onset or end of growth there is unsure. Growth counts as self-limited at 125 to 200 and 325 to 650 °C in r²SCAN+rVV10, though it's unlimited at a lower temperature. Only thresholds tell the two apart, so it may still rise in step with the dose. Up to 400 °C the film is etched as RuO4 in only some functionals (325 to 400 °C in RPBE), so that may be their error. Near or below the simulated amounts of O*, DFT's layers rebuild the face or react, so their saturation is unsure, and a real face may go on reacting.", "rev-vdW-DF2": 225.0, "r²SCAN+rVV10": 200.0, "optB88-vdW": 275.0, "RPBE": 0.0}], "agreement": {"margin": 25.0, "all methods but RPBE": {"on_each_member's_sign": {"agree": 5, "disagree": 0, "too_close_to_tell": 5}, "on_each_pair's_order": {"agree": 27, "disagree": 0, "too_close_to_tell": 18}}, "all methods": {"on_each_member's_sign": {"agree": 0, "disagree": 0, "too_close_to_tell": 10}, "on_each_pair's_order": {"agree": 0, "disagree": 0, "too_close_to_tell": 45}}, "r²SCAN+rVV10 against rev-vdW-DF2": {"on_each_member's_sign": {"agree": 5, "disagree": 0, "too_close_to_tell": 5}, "on_each_pair's_order": {"agree": 29, "disagree": 0, "too_close_to_tell": 16}, "mean_difference": -27.5, "mean_absolute_difference_as_percent_of_the_mean_size": 31.0, "mean_absolute_difference_in_changes_between_members_as_percent_of_their_mean_size": 31.3}, "optB88-vdW against rev-vdW-DF2": {"on_each_member's_sign": {"agree": 7, "disagree": 0, "too_close_to_tell": 3}, "on_each_pair's_order": {"agree": 33, "disagree": 0, "too_close_to_tell": 12}, "mean_difference": 5.0, "mean_absolute_difference_as_percent_of_the_mean_size": 19.0, "mean_absolute_difference_in_changes_between_members_as_percent_of_their_mean_size": 33.0}, "RPBE against rev-vdW-DF2": {"on_each_member's_sign": {"agree": 0, "disagree": 0, "too_close_to_tell": 10}, "on_each_pair's_order": {"agree": 0, "disagree": 0, "too_close_to_tell": 45}, "mean_difference": -105.0, "mean_absolute_difference_as_percent_of_the_mean_size": 100.0, "mean_absolute_difference_in_changes_between_members_as_percent_of_their_mean_size": 100.0}}}]}